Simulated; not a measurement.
{"formula": "Fe2Bi3", "space_group": "R-3c", "property": "plasma frequency and Fermi velocity", "method": {"name": "r²SCAN", "program": "The DFT code and BoltzTraP2 26.3.1", "known_error": "In our tests on 28 metals, its plasma frequencies missed the measured ones by 13% in the median and were mostly too high, most of all in the magnets Fe and FeSn, at 1.7 and 2.6 times the measured."}, "notes": ["BoltzTraP2 interpolated the bands from 670 irreducible k-points. The sums over the Fermi surface are at 300 K, without spin–orbit coupling. The plasma frequency is Drude's, unscreened. All electrons are taken to have one mean free path λ, which isn't calculated. Correlations that make electrons heavier are left out.", "These are the figures of the magnetic order that is given, and can change much with that order.", "The remaining notes are on the crystal's structure and ground state.", "r²SCAN can give a metal moments that are too large, or that the real one lacks, and can choose the wrong order."], "structure": {"cell": {"a": 7.046, "c": 16.691}, "sites": [["Fe", "12c", 0, 0, 0.1756], ["Bi", "18e", 0.353, 0, 0.25]], "relaxed_in": "r²SCAN", "starting_structure": "a guess, made by putting other elements into a known structure and scaling its cell"}, "values": {"plasma_frequency_eV": 2.72, "rms_fermi_velocity_1e5_m_per_s": 3.51, "resistivity_times_mean_free_path_1e-16_ohm_m2": 25.3, "lowest_plasma_frequency_eV": 2.63, "highest_plasma_frequency_eV": 2.89, "resistivity_times_mean_free_path_along_best_axis_1e-16_ohm_m2": 22.2, "resistivity_times_mean_free_path_along_worst_axis_1e-16_ohm_m2": 27.2}, "ground_state": {"method": "r²SCAN", "program": "dft", "energy_above_hull_meV_per_atom": 324, "magnetic_order": "antiferromagnetic"}, "notes_on_the_results": {"notes": ["The plasma frequency is 2.63 eV in the ab plane and 2.89 along c, with a root mean square of 2.72. On their own k-mesh, these sums have 0.55 states per eV and atom at the Fermi level.", "The resistivity times λ is 27.2 × 10⁻¹⁶ Ω m² in the ab plane and 22.2 along c, with a harmonic mean of 25.3."]}, "run_times": {"this_property": ["r²SCAN single point with band energies, 7 runs (10 atoms, 7×7×7 k-mesh, spin-polarised): from 21 s (bands at 44 k-points) to 97 s (bands at 320 k-points) on 16 vCPUs, summing to 7.7 min.", "BoltzTraP2, band interpolation and Boltzmann transport, 4 runs (10 atoms): from 4 s (12 bands, 44 irreducible k-points) to 7 s (14 bands, 670 irreducible k-points) on 4 vCPUs (AMD EPYC), summing to 20 s.", "Together these used 2.1 vCPU-hours."]}}